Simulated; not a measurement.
{"film": "amorphous In–Hf–Zn oxide (In:Hf:Zn = 3:1:2)", "defect": "an oxygen vacancy", "series": "Oxygen vacancies in amorphous In–Hf–Zn oxide (In:Hf:Zn = 3:1:2), from site to site", "method": "Plane-wave PAW DFT in our DFT code, at the one k-point (¼, ¼, ¼) and at the film's own fixed lattice. r²SCAN found the structures, with the middle of a smooth cutoff at 330 eV in the searches and then at 540 eV. HSE06, DD-PBE0 and HISS are single points at those structures, at 510 eV. DD-PBE0 has 1/ε∞ = 0.251 of exact exchange, by the film's calculated ε∞, and HISS is a double range-separated hybrid. An even number of electrons was relaxed without spin, and then tested for a lower magnetic state in r²SCAN, but in the hybrids only at saddles with a narrow gap. \"HSE06, relaxed\" is no single point, but has each structure converged again in HSE06. At each charge DFT relaxed starting structures about the site, and for a full shell that stayed there a learned potential proposed more. The lowest form at the site was taken, which needn't be the lowest in the cell. Where hops were searched, it then settled, step by step, into any lower minimum that it reaches with its electrons kept, either over less than 0.2 eV or, if that minimum is no hop away, by a way no higher than its lowest hop. Values are for the settled form unless they say otherwise. A vacancy lies at that O site of the perfect film which is left over when all O are matched to those by the least movement, so it can move while trapped electrons stay on some of the same metals. An ionised one often settles at another site, and its main level then includes that move. Annealing, which wasn't done, would let an ionised one find lower sites and the glass close up further about it, and so raise its levels. Where no other start held two electrons, some moved metals or an O by 1 to 3 Å to make room for them, and how fast such a form arises is unknown. A hop moves an O or H by over 1.5 Å to another site, or changes what an H is bonded to. It keeps any trapped electrons at every minimum and saddle on its way, and in r²SCAN has a barrier back of at least 0.15 eV. Its barrier is r²SCAN's highest saddle over the start, with no zero-point energy or correction for images. Where it has several, those within 0.1 eV of that one were tested too, and some lower ones, as where its prefactor is large. Its rate adds the waiting time over any of them that lengthens the wait by a quarter or more in some method. An untested one may still be the slowest. A rate is along that one way, and counts no time in any minimum but the start. A hop's end may fall further. A single hop may be undone, so these aren't the activation energies of diffusion. Climbing-image nudged elastic bands (NEBs) ran towards the likeliest neighbouring minima. A saddle was sought at each hump, and any that converged was relaxed down both sides, until saddles, or NEBs with no hump, joined the two ends, or a few rounds had run. The lowest hops found are given, with each sort of end in turn. Rates are from harmonic transition-state theory with quantum modes and no thermal expansion, times Skodje and Truhlar's tunnelling factor for a parabolic barrier. A prefactor is one saddle's rate divided by exp(−barrier/kT), so it includes the zero-point energy, which the barrier leaves out. Every method's rate has r²SCAN's prefactor, in which any other mode within 15 cm⁻¹ of zero counts as 15. The modes are the whole cell's, at the lower cutoff. Structures and charges are r²SCAN's. A metal counts as bonded to O and to H within 2.65 and 2.45 Å for In, 2.75 and 2.45 Å for Hf and 2.5 and 2.25 Å for Zn. A bond to O is broken or made if it passes that by 0.15 Å on both sides. Coordinates are in Å from the O, the vacant site, the H or the middle of two H.", "film's_making": "The film is modelled by 6 cubic and periodic cells of 145 atoms, with no surface and no hydrogen of their own. They're fully oxidised (In at +3, Hf at +4, Zn at +2), so no cation dopes them, and they have no carriers. A learned potential cooled each from a melt, at 30 K/ps from 1,900 to 700 K, at no pressure. Its cations began mixed at random, and cells so small can't show whether they would separate. 1 more of this film's cells was dropped for beginning to crystallise. r²SCAN relaxed the cells to zero pressure, though a cube keeps a shear stress, mostly of 1 to 2 GPa, and aged them: it put a vacancy (neutral, and +2) or a proton at each O, or a hydride beside each metal atom, relaxed, undid that and relaxed again, and kept forms that were over 0.04 eV lower with no O–O or metal–metal bond. A wider search can still find lower ones. A sputtered or ALD film isn't made so, and its structure may differ.", "known_errors": "A random sample of defects was repeated, across some tens of amorphous oxides of In or Sn with various other cations. At the same structures, 55 r²SCAN barriers differed in VASP by 0.04 eV (root mean square; 5% of their mean). Against the RPA at the same structures, 227 barriers differed by 14% of their mean in r²SCAN, 8% in HSE06, 7% in DD-PBE0 and 18% in HISS (root mean squares). On average r²SCAN's were 7% lower, and HISS's 7% higher. The following tests are of the same methods in amorphous In–Ga–Zn oxides, and not in this film. At 34 sites r²SCAN's search was repeated with twice the effort and another seed. Of their 50 lowest barriers, 37 stayed within 0.05 eV. The rest moved by a median of 24%, and three several-fold, mostly as the defect began in another form. At the full cutoff and with opposite finite differences, 12 hops' r²SCAN prefactors moved by 0.08 of a decade (root mean square; 20%), but the harmonic approximation itself wasn't tested. Converged again in cells eight times as large, in r²SCAN at the lower cutoff, 61 barriers moved by 0.10 eV (root mean square; 12% of their mean), and most where the defect rearranges the film widely. Nine more had saddles whose filled level lay over r²SCAN's conduction edge or within 0.3 eV of it, and at least four of those ionised. Even with their electrons kept at the defect, the nine fell by 25% on average (17% in HSE06 at those structures), and two by over 75%. ", "lab_check": "Nothing that this method gives for defects in this film has been checked against measurements. Against six measured amorphous oxides with Sn or Mg, HSE06's gaps were on average 31% too narrow, and HISS's and DD-PBE0's 12 and 15% off (root mean squares). What follows is of the same method in oxides of In, Ga and Zn alone. We found no measured barrier or rate that is known to be this defect's, so these values are unchecked. Models of films' anneals and transistors' drift that were built on like calculations have missed their tests against measurements.", "cell": {"atoms": "In30 Hf10 Zn20 O85", "side_Å": 12.29, "film's_density_g/cm³": 7.16}, "site": "cell 3, site 108 (Hf2Zn), an O that was chosen at random, apart from its cell's others, but its defect then led to a lower form of the cell, in which it needn't be a typical one", "charges": [{"charge": "+2", "start": {"vacant_O_site_in_the_perfect_film,_which_isn't_the_chosen_one": {"its_metals_(and_how_many_O_each_has)": "Zn at 2.01 Å (5 O), In at 2.10 Å (6 O), In at 2.19 Å (6 O), Zn at 2.21 Å (5 O), In at 2.43 Å (6 O)", "Bader_charge_e": -1.32, "electron's_potential_energy_over_the_mean_at_O_eV": 0.41}}, "search": "25 relaxations at neighbouring places, 61 NEBs and 66 saddles", "hops": [{"hop": "the vacancy moves", "saddles_on_the_way": 1, "at_the_highest": "a rearrangement on the way", "film's_change": {"furthest_move": "O by 1.94 Å", "move_over_0.5_Å": "4 O and 1 Zn", "bonds_broken": "4 In–O and 2 Zn–O", "bonds_made": "5 In–O and 2 Zn–O"}, "saddle": {"its_unstable_mode_moves_most": "O", "moving_O's_metals": "Zn at 1.96 Å (4 O), In at 2.17 Å (6 O), In at 2.32 Å (5 O), In at 2.60 Å (6 O)", "atoms_within_3.5_Å_of_the_moving_O_xyz": "O 0.00 0.00 0.00; Zn -1.09 -0.24 -1.62; In 0.49 -1.26 1.69; In 0.97 2.08 0.30; In 1.71 -0.19 -1.94; O 1.98 0.86 1.68; O 1.13 1.85 -1.74; In -2.65 0.12 1.04; O -2.68 -1.11 -0.72; O -1.80 -1.64 1.76; O 0.08 -1.26 -2.85; O 0.52 -3.26 1.01; O 3.38 -0.11 -0.68", "imaginary_wavenumber_cm⁻¹": 109}, "end": {"metals_about_the_emptied_site": "In3Zn"}, "end_over_the_start_eV": {"r²SCAN": 0.14, "HSE06": 0.02, "DD-PBE0": 0.02, "HISS": -0.03, "HSE06, relaxed": 0.01}, "barrier_eV": {"r²SCAN": 0.4, "HSE06": 0.34, "DD-PBE0": 0.34, "HISS": 0.32, "HSE06, relaxed": 0.33}, "barrier's_range_across_methods": {"eV": 0.08, "percent_of_their_mean": 23}, "zero-point_change_eV": -0.02, "rates": {"100 °C": {"prefactor_THz": 20.0, "log10_of_the_rate_per_second": {"r²SCAN": 7.9, "HSE06": 8.7, "DD-PBE0": 8.7, "HISS": 9.0, "HSE06, relaxed": 8.8}, "range_in_decades": 1.1}, "250 °C": {"prefactor_THz": 20.0, "log10_of_the_rate_per_second": {"r²SCAN": 9.4, "HSE06": 10.0, "DD-PBE0": 10.0, "HISS": 10.2, "HSE06, relaxed": 10.1}, "range_in_decades": 0.8}, "400 °C": {"prefactor_THz": 19.0, "log10_of_the_rate_per_second": {"r²SCAN": 10.3, "HSE06": 10.7, "DD-PBE0": 10.7, "HISS": 10.9, "HSE06, relaxed": 10.8}, "range_in_decades": 0.6}}}, {"hop": "the vacancy moves", "saddles_on_the_way": 3, "at_the_highest": "a rearrangement on the way", "film's_change": {"furthest_move": "O by 1.64 Å", "move_over_0.5_Å": "8 O, 1 In and 3 Zn", "bonds_broken": "3 In–O, 1 Hf–O and 5 Zn–O", "bonds_made": "4 In–O and 3 Zn–O"}, "saddle": {"its_unstable_mode_moves_most": "O", "moving_O's_metals": "Hf at 1.95 Å (5 O), In at 2.09 Å (6 O)", "atoms_within_3.5_Å_of_the_moving_O_xyz": "O 0.00 0.00 0.00; Hf -0.73 0.64 1.69; In -0.23 0.92 -1.87; O 0.27 -1.15 2.43; O -0.24 -1.48 -2.45; In 2.18 -1.31 1.47; O -0.11 2.54 1.66; O -1.35 2.61 -0.93; O -2.33 0.29 -2.04; O -2.70 0.84 1.38; In -2.04 -1.79 -1.61; O 1.47 2.21 -1.87; Zn 2.85 1.32 -0.93; O 3.30 0.29 0.66; Zn -3.00 1.51 -0.63; O 2.45 -2.44 -0.31; O 2.77 -0.33 -2.09", "imaginary_wavenumber_cm⁻¹": 56}, "end": {"metals_about_the_emptied_site": "In2HfZn"}, "end_over_the_start_eV": {"r²SCAN": 0.5, "HSE06": 0.54, "DD-PBE0": 0.54, "HISS": 0.56, "HSE06, relaxed": 0.53}, "barrier_eV": {"r²SCAN": 0.75, "HSE06": 0.79, "DD-PBE0": 0.8, "HISS": 0.84, "HSE06, relaxed": 0.79}, "barrier's_range_across_methods": {"eV": 0.1, "percent_of_their_mean": 12}, "zero-point_change_eV": 0.0, "rates": {"100 °C": {"prefactor_THz": 0.61, "log10_of_the_rate_per_second": {"r²SCAN": 1.7, "HSE06": 1.1, "DD-PBE0": 1.0, "HISS": 0.4, "HSE06, relaxed": 1.1}, "range_in_decades": 1.3}, "250 °C": {"prefactor_THz": 0.63, "log10_of_the_rate_per_second": {"r²SCAN": 4.6, "HSE06": 4.2, "DD-PBE0": 4.1, "HISS": 3.7, "HSE06, relaxed": 4.2}, "range_in_decades": 0.9}, "400 °C": {"prefactor_THz": 0.63, "log10_of_the_rate_per_second": {"r²SCAN": 6.2, "HSE06": 5.9, "DD-PBE0": 5.8, "HISS": 5.5, "HSE06, relaxed": 5.9}, "range_in_decades": 0.7}}}, {"hop": "the vacancy moves", "saddles_on_the_way": 3, "film's_change": {"furthest_move": "O by 2.59 Å", "move_over_0.5_Å": "10 O, 2 Zn and 1 In", "bonds_broken": "4 In–O and 4 Zn–O", "bonds_made": "5 In–O and 4 Zn–O"}, "saddle": {"its_unstable_mode_moves_most": "O", "moving_O's_metals": "Zn at 1.87 Å (4 O), In at 2.08 Å (5 O), In at 2.12 Å (6 O)", "atoms_within_3.5_Å_of_the_moving_O_xyz": "O 0.00 0.00 0.00; Zn -1.55 -0.09 -1.04; In 2.02 -0.31 0.37; In -0.88 0.55 1.85; O 1.20 0.26 2.33; O -2.51 -0.44 0.67; O 1.75 -1.30 -1.49; Zn 0.12 -2.42 -1.16; O -0.89 2.68 1.17; O -1.23 -1.58 -2.33; In -1.84 -2.45 1.26; Zn 1.84 -0.04 -2.96", "imaginary_wavenumber_cm⁻¹": 121}, "end": {"metals_about_the_emptied_site": "In2Zn2"}, "end_over_the_start_eV": {"r²SCAN": 0.43, "HSE06": 0.27, "DD-PBE0": 0.28, "HISS": 0.13, "HSE06, relaxed": 0.25}, "barrier_eV": {"r²SCAN": 0.89, "HSE06": 0.77, "DD-PBE0": 0.77, "HISS": 0.66, "HSE06, relaxed": 0.76}, "barrier's_range_across_methods": {"eV": 0.23, "percent_of_their_mean": 30}, "zero-point_change_eV": 0.06, "rates": {"100 °C": {"prefactor_THz": 0.033, "log10_of_the_rate_per_second": {"r²SCAN": -1.6, "HSE06": 0.2, "DD-PBE0": 0.1, "HISS": 1.6, "HSE06, relaxed": 0.2}, "range_in_decades": 3.1}, "250 °C": {"prefactor_THz": 0.042, "log10_of_the_rate_per_second": {"r²SCAN": 2.0, "HSE06": 3.2, "DD-PBE0": 3.2, "HISS": 4.3, "HSE06, relaxed": 3.3}, "range_in_decades": 2.2}, "400 °C": {"prefactor_THz": 0.046, "log10_of_the_rate_per_second": {"r²SCAN": 4.0, "HSE06": 4.9, "DD-PBE0": 4.9, "HISS": 5.7, "HSE06, relaxed": 4.9}, "range_in_decades": 1.7}}}]}, {"charge": "0", "start": {"vacant_O_site_in_the_perfect_film": {"its_metals_(and_how_many_O_each_has)": "Zn at 1.89 Å (4 O), Hf at 2.04 Å (6 O), Hf at 2.05 Å (6 O)", "Bader_charge_e": -1.32, "electron's_potential_energy_over_the_mean_at_O_eV": 0.0}, "trapped_electrons": {"of_the_highest_filled_level": "Zn with 3 O has 32% (and gains 0.84 e), Hf with 5 O has 13% (and gains 0.22 e), Hf with 5 O has 7% (and gains 0.11 e)", "closest_of_those_metals": "Zn–Hf at 3.16 Å, against 3.40 in the perfect film"}}, "search": "12 relaxations at neighbouring places, 9 NEBs and 14 saddles", "ionising": "It can give electrons to the conduction band. In r²SCAN the lowest such way found has its top 0.14 eV over the start. That is only an upper bound, and has no rate, since the band lies well over its true edge at this k-point.", "hops": "None with a converged saddle and its electrons trapped all the way was found within about 3.5 eV, which doesn't show that there is none.", "notes": ["The search went on past any minimum in which its electrons stayed on the same two metals, or in the same lone pair of a Sn, Sb or Ge, and counted that as its own site."]}], "note_on_the_runs": "A run of rough relaxations has up to four, with the time of all and the steps of the longest.", "run_times": ["rough r²SCAN relaxations of a search, in our DFT code, 25 runs (144 atoms): 128 to 1,968 s each on 4 vCPUs (AMD EPYC, Intel Xeon).", "rough r²SCAN bands, with their saddles and descents, in our DFT code, 145 runs (144 atoms): 201 to 6,175 s each on 4 vCPUs (AMD EPYC, Intel Xeon).", "r²SCAN saddle search and single point, in our DFT code, 4 runs (144 atoms): 249 to 1,015 s each on 8 vCPUs (AMD EPYC, Intel Xeon).", "single points in HSE06, DD-PBE0, HISS, with the search for lower states, in our DFT code, 6 runs (144 atoms): 48 to 83 s each on one H100.", "HSE06 saddle search and single point, in our DFT code, 3 runs (144 atoms): 27 to 32 s each on one H100.", "r²SCAN relaxation and single point, in our DFT code, 3 runs (144 atoms): 211 to 582 s each on 8 vCPUs (AMD EPYC, Intel Xeon).", "HSE06 relaxation and single point, in our DFT code, 3 runs (144 atoms): 22 to 30 s each on one H100.", "the whole cell's rough r²SCAN force constants, by finite differences, in our DFT code, 4 runs (144 atoms): 146 to 179 s each on one H100."]}